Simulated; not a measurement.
{"formula": "Ra3OsO6", "space_group": "I4/m", "property": "plasma frequency and Fermi velocity", "method": {"name": "r²SCAN", "program": "The DFT code and BoltzTraP2 26.3.1", "known_error": "In our tests on 28 metals, its plasma frequencies missed the measured ones by 13% in the median and were mostly too high, most of all in the magnets Fe and FeSn, at 1.7 and 2.6 times the measured."}, "notes": ["BoltzTraP2 interpolated the bands from 627 irreducible k-points. The sums over the Fermi surface are at 300 K, without spin–orbit coupling. The plasma frequency is Drude's, unscreened. All electrons are taken to have one mean free path λ, which isn't calculated. Correlations that make electrons heavier are left out.", "These are the figures of the magnetic order that is given, and can change much with that order.", "The remaining notes are on the crystal's structure and ground state.", "Nearly all the compounds of Ra from which the hull is built are copies of like elements' compounds, so a missing competing phase is likelier than usual.", "Without a U, r²SCAN can turn an insulating oxide or halide with moments into a metal.", "The magnetic orders were compared without spin–orbit coupling, which is strong on Os, and can change which is lowest.", "r²SCAN can give a metal moments that are too large, or that the real one lacks, and can choose the wrong order."], "caution": "Some of these results are doubtful; see the notes after them.", "values": {"plasma_frequency_eV": 0.7, "rms_fermi_velocity_1e5_m_per_s": 1.14, "resistivity_times_mean_free_path_1e-16_ohm_m2": 151, "lowest_plasma_frequency_eV": 0.19, "highest_plasma_frequency_eV": 0.85, "resistivity_times_mean_free_path_along_best_axis_1e-16_ohm_m2": 105, "resistivity_times_mean_free_path_along_worst_axis_1e-16_ohm_m2": null}, "structure": {"cell": {"a": 6.221, "c": 9.203}, "sites": [["Ra", "2a", 0, 0, 0], ["Ra", "4d", 0, 0.5, 0.25], ["Os", "2b", 0, 0, 0.5], ["O", "4e", 0, 0, 0.2844], ["O", "8h", 0.2277, 0.3596, 0]], "relaxed_in": "r²SCAN", "starting_structure": "a guess, made by putting other elements into another crystal's structure, with its cell estimated from like compounds, by learned potentials and a fit to DFT's volumes"}, "ground_state": {"method": "r²SCAN", "program": "dft", "energy_above_hull_meV_per_atom": 19, "magnetic_order": "antiferromagnetic"}, "notes_on_the_results": {"notes": ["The plasma frequency is 0.85 eV in the ab plane and 0.19 along c, with a root mean square of 0.70. On their own k-mesh, these sums have 0.26 states per eV and atom at the Fermi level.", "The resistivity times λ is 105 × 10⁻¹⁶ Ω m² in the ab plane and 1100 along c, with a harmonic mean of 151. A product of over 999 isn't given as a value, since it is only rough, and the k-mesh's noise can make it far too low.", "A plasma frequency under 0.2 eV may be mostly the k-mesh's noise.", "In this method it has few carriers, whose number rests on a slight overlap of the bands, so these figures are only rough.", "The remaining notes are on the crystal's structure and ground state.", "The Os ions lie on a symmetry axis and, by a rough count from the net moment, may have their d level partly filled. Uniform strains that split it led to no clearly lower state, but no run started from a Jahn–Teller distortion that alternates from ion to ion. So r²SCAN could have missed a gap that needs such a distortion, or an order of the orbitals or charges.", "Spin–orbit coupling takes the ground state's density of states at the Fermi level from 0.24 to 0.09 per eV per atom."]}, "run_times": {"this_property": ["r²SCAN single point with band energies, 7 runs (20 atoms, 256 k-points, spin-polarised): from 72 s (bands at 40 k-points) to 5.2 min (bands at 627 k-points) on 16 vCPUs (Intel Xeon), summing to 21 min.", "BoltzTraP2, band interpolation and Boltzmann transport, 4 runs (20 atoms, 6 bands): from 3 s (40 irreducible k-points) to 4 s (627 irreducible k-points) on 4 vCPUs (AMD EPYC), summing to 13 s.", "Together these used 5.6 vCPU-hours."]}}